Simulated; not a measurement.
{"formula": "Tl2TiS3", "space_group": "P2_1/m", "property": "band gap", "method": {"name": "HSE06, without phonons or spin–orbit coupling, but for the values that name the coupling", "program": "dft", "known_error": "In our tests on 27 semiconductors to which it gave under 1 eV, HSE06 missed the measured gap by 0.2 eV on average."}, "notes": ["HSE06's band edges were sought on its k-mesh, at points where the ground state's bands lie at or near their edges, and where its own levels pointed to a narrower gap. So a place that symmetry doesn't fix is usually taken from those bands, and is only rough.", "The change that spin–orbit coupling makes to the gap is from HSE06 made self-consistent with it.", "Coordinates of k are in the reciprocal axes of the conventional cell."], "structure": {"cell": {"a": 7.779, "b": 3.593, "c": 10.089, "beta": 98.72}, "sites": [["Tl", "2e", 0.0701, 0.25, 0.1566], ["Tl", "2e", 0.7442, 0.25, 0.504], ["Ti", "2e", 0.4062, 0.25, 0.8373], ["S", "2e", 0.1421, 0.25, 0.6957], ["S", "2e", 0.4614, 0.25, 0.2786], ["S", "2e", 0.6817, 0.25, 0.0179]], "relaxed_in": "r²SCAN+rVV10", "starting_structure": "a guess, made by putting other elements into another crystal's structure, and relaxing or resizing it with learned potentials"}, "values": {"band_gap_eV": 0.96, "gap_type": "indirect", "valence_top_at": "zone-boundary point k = (0.5, 0, −0.5)", "conduction_bottom_at": "near k = (0.22, 0, 0.25)", "least_direct_gap_eV": 1.0, "least_direct_gap_at": "zone-boundary point k = (0.5, 0, −0.5)", "band_gap_with_spin_orbit_eV": 0.94, "least_direct_gap_with_spin_orbit_eV": 0.98}, "ground_state": {"method": "r²SCAN+rVV10", "program": "dft", "energy_above_hull_meV_per_atom": 2, "band_gap_eV": 0.5, "band_gap_with_spin_orbit_eV": 0.48, "magnetic_order": "none"}, "notes_on_the_results": {"notes": ["At their nearest, the two edges' k-points lie 0.30 Å⁻¹ apart.", "The coupling changes the ground state's gap by at most a third, and on average narrows its direct gaps by under a third of the least one, so the bands are taken not to be inverted by it.", "The remaining notes are on the crystal's structure and ground state.", "An estimate puts this formula's other structure higher. It rests on a stored DFT result in the DFT code's r²SCAN, shifted by a fit to the scale of the DFT code's r²SCAN+rVV10. Only the shift depends on a structure that a learned potential relaxed."]}, "run_times": {"this_property": ["HSE06 single point with band energies, 3 runs (12 atoms, bands at 8 k-points): from 21 s (18 k-points) to 59 s (70 k-points) on 16 vCPUs (Intel Xeon), summing to 1.7 min.", "HSE06 single point, 3 runs (12 atoms): from 14 s (36 k-points) to 28 s (70 k-points) on 16 vCPUs (Intel Xeon), summing to 58 s.", "HSE06+SOC single point with band energies (12 atoms, 36 k-points, bands at 2 k-points): 2.8 min on 32 vCPUs (Intel Xeon).", "Together these used 2.2 vCPU-hours."]}}